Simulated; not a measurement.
{"formula": "Cs3CeF7", "space_group": "Cm", "property": "Bader charges", "method": {"name": "r²SCAN, with Bader's analysis of the density", "program": "our DFT code", "known_error": "In our tests on over 100 crystals, our DFT code's and VASP's mean charges of an element differed by 0.01 e in the median, and by about 0.3 e at most, in perchlorates, where our DFT code's match a calculation with all the electrons."}, "notes": ["A Bader charge is not an oxidation state: in a salt it's usually smaller, and in an alloy it also counts how the atoms share the space.", "Our own script averages the atoms' charges, and gives any maximum of the density on a bond between two like atoms of a non-metal or metalloid to those atoms.", "The remaining notes are on the crystal's structure and ground state.", "The gap of a halide in r²SCAN is typically 25 to 35% too narrow, by our tests."], "values": {"mean_charges_e": {"Cs": 0.93, "Ce": 2.63, "F": -0.77}, "mean_basin_volumes_Å3": {"Cs": 36.6, "Ce": 15.5, "F": 17.2}}, "structure": {"cell": {"a": 9.402, "b": 8.981, "c": 7.652, "beta": 124.15}, "sites": [["Cs", "2a", 0, 0, 0], ["Cs", "4b", 0.0014, 0.2617, 0.5033], ["Ce", "2a", 0.4557, 0, 0.9708], ["F", "2a", 0.1654, 0, 0.7668], ["F", "2a", 0.3701, 0, 0.19], ["F", "2a", 0.6251, 0, 0.8534], ["F", "4b", 0.1266, 0.3298, 0.2068], ["F", "4b", 0.3753, 0.2074, 0.7766]], "relaxed_in": "r²SCAN", "starting_structure": "a guess, made by putting other elements into another crystal's structure, and relaxing or resizing it with learned potentials"}, "ground_state": {"method": "r²SCAN", "program": "our DFT code", "energy_above_hull_meV_per_atom": 0, "magnetic_order": "none"}, "notes_on_the_results": {"notes": ["The basins leave out 8% of the cell, where the density is under 0.001 electrons per bohr³."]}, "run_times": {"this_property": ["Our DFT code, r²SCAN single point with Bader charges (11 atoms, 147 k-points): 62 s on 4 vCPUs (Intel Xeon)."]}}